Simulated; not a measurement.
{"material": "amorphous Ge₂₉As₁₃Sb₁₃Te₄₅", "family": "chalcogenide glasses", "design": {"Ge": 29, "As": 13, "Sb": 13, "Si": 0, "Ga": 0, "chalcogens": {"Te": 100}}, "nominal_atomic_percent": {"Ge": 29, "As": 13, "Sb": 13, "Te": 45.0}, "method": "One small cell of this glass, which a learned potential quenched from the melt. r²SCAN-D3 in the DFT code relaxed the atoms without spin, in a cell whose volume the potential had set, and HSE06 was run on the result. A gap lies between a cell's highest filled and lowest empty levels at Γ. The gap without tail states leaves about four orbitals per hundred atoms out of each band. The formation energy is from the elements' crystals, with no correction. The quench is many orders of magnitude faster than any real melt's, and the glass has no hydrogen or pores, so a deposited film may be denser or lighter. This composition may crystallise or unmix when it is really melted. In tests r²SCAN-D3 lowered the potential's resting cells by 20 to 75 meV/atom, so the potential's structures are approximate.", "check_against_measurements": "None of these values has been checked against measurements.", "atoms_in_the_cell": {"As": 10, "Ge": 23, "Sb": 10, "Te": 35}, "shows_crystalline_order": false, "formation_energy_ev_per_atom": 0.046, "r2scan_gap_ev": 0.744, "r2scan_gap_without_tail_states_ev": 1.064, "hse06_gap_ev": 0.988, "hse06_gap_without_tail_states_ev": 1.361, "relaxation": {"converged": true, "steps": 18, "energy_change_ev": -2.34, "largest_force_left_ev_per_angstrom": 0.043}, "structure_from_the_learned_potential": {"cubic_cell_side_angstrom": 13.496, "positions_angstrom": {"As": [[6.623, 4.389, 8.875], [4.604, 13.102, 12.325], [0.887, 9.638, 6.479], [1.617, 10.602, 0.443], [13.098, 5.926, 9.272], [12.53, 0.332, 13.443], [6.088, 0.55, 9.706], [9.409, 6.996, 10.958], [7.27, 12.51, 6.21], [4.478, 3.19, 12.107]], "Ge": [[10.752, 9.406, 10.57], [4.22, 7.272, 4.393], [3.112, 1.442, 3.815], [12.913, 11.617, 0.956], [9.085, 6.68, 8.396], [1.605, 11.278, 11.568], [12.91, 5.283, 5.95], [10.425, 12.812, 12.296], [7.24, 5.134, 2.596], [1.02, 7.285, 5.701], [4.942, 2.754, 9.729], [6.547, 12.295, 0.119], [5.619, 1.072, 3.852], [10.869, 5.762, 2.545], [3.227, 12.498, 0.805], [9.258, 4.858, 6.058], [11.176, 1.171, 5.645], [1.905, 0.265, 8.322], [7.838, 0.698, 7.922], [0.148, 4.052, 3.87], [5.81, 5.241, 12.509], [9.653, 11.653, 2.752], [11.672, 6.065, 11.297]], "Sb": [[4.178, 10.975, 10.817], [1.336, 7.595, 10.498], [10.316, 0.371, 9.074], [3.276, 9.306, 7.646], [13.277, 5.316, 1.36], [0.594, 3.517, 10.207], [1.949, 10.596, 4.204], [8.507, 4.959, 12.644], [4.6, 8.804, 12.965], [8.97, 10.411, 6.759]], "Te": [[12.608, 1.676, 3.507], [7.179, 8.529, 7.88], [2.31, 4.667, 12.106], [0.024, 10.128, 9.854], [4.405, 12.651, 8.227], [13.15, 7.707, 12.807], [11.163, 8.359, 7.951], [11.831, 12.548, 7.084], [8.984, 7.115, 1.344], [9.585, 3.643, 3.416], [0.733, 0.247, 11.425], [1.822, 13.376, 5.494], [8.51, 0.494, 0.217], [4.919, 6.271, 1.245], [1.544, 7.636, 3.129], [7.216, 9.815, 13.186], [6.812, 6.27, 4.939], [2.002, 1.192, 1.445], [11.28, 3.269, 7.303], [2.742, 2.916, 8.266], [8.813, 0.322, 4.519], [2.719, 3.946, 4.351], [8.666, 9.513, 4.058], [8.995, 11.479, 10.011], [6.008, 2.697, 1.829], [8.471, 3.225, 10.333], [5.355, 7.139, 10.787], [12.318, 11.465, 3.474], [7.094, 2.953, 6.662], [3.27, 6.523, 6.953], [11.756, 3.86, 12.797], [11.129, 6.972, 4.891], [4.661, 9.876, 5.229], [10.715, 10.404, 0.05], [5.296, 12.117, 2.508]]}}, "structure_relaxed_by_dft": {"cubic_cell_side_angstrom": 13.496, "positions_angstrom": {"As": [[6.521, 4.324, 8.852], [4.403, 13.233, 12.126], [0.951, 9.738, 6.294], [1.647, 10.511, 0.445], [12.944, 5.463, 9.235], [12.474, 0.187, 13.28], [5.978, 0.429, 9.618], [9.394, 6.861, 11.12], [7.459, 12.5, 6.279], [4.555, 3.143, 12.219]], "Ge": [[11.354, 9.337, 10.642], [4.344, 7.089, 4.403], [3.116, 1.283, 3.822], [12.961, 11.558, 0.967], [8.937, 6.71, 8.534], [1.64, 11.03, 11.501], [12.902, 5.517, 6.03], [10.267, 12.532, 12.572], [7.358, 5.888, 2.72], [1.051, 7.34, 5.543], [4.902, 2.706, 9.757], [6.459, 12.504, 13.392], [5.614, 0.668, 3.801], [10.709, 5.755, 2.665], [3.061, 12.589, 0.637], [9.137, 4.988, 6.067], [11.215, 1.239, 5.711], [2.007, 0.15, 8.157], [7.832, 0.756, 7.964], [0.077, 4.194, 3.962], [5.837, 5.287, 12.604], [9.806, 11.723, 2.77], [11.672, 5.846, 11.366]], "Sb": [[4.224, 10.911, 10.851], [1.371, 7.104, 10.139], [10.327, 0.859, 9.11], [3.417, 9.478, 7.425], [13.108, 5.345, 1.487], [0.582, 3.28, 10.489], [1.928, 10.507, 3.933], [8.514, 4.892, 12.723], [4.736, 9.118, 13.081], [9.178, 10.451, 6.877]], "Te": [[12.23, 2.003, 3.456], [7.244, 8.894, 8.292], [2.326, 4.551, 12.298], [0.4, 9.881, 9.527], [4.524, 12.905, 7.694], [13.337, 7.559, 12.525], [11.16, 8.13, 8.15], [11.916, 12.82, 7.349], [9.067, 7.309, 1.3], [8.903, 3.736, 2.945], [0.542, 13.444, 11.171], [1.57, 13.405, 5.455], [8.421, 0.654, 0.307], [5.015, 6.031, 1.52], [1.624, 7.691, 3.0], [7.367, 10.129, 12.875], [7.004, 6.741, 5.148], [1.709, 1.039, 1.6], [11.116, 3.218, 7.388], [2.624, 2.862, 8.344], [8.966, 0.363, 4.61], [2.644, 3.815, 4.386], [8.628, 9.819, 4.108], [9.645, 11.608, 10.163], [6.175, 2.321, 1.859], [8.086, 3.052, 10.529], [5.019, 7.251, 11.031], [12.448, 11.525, 3.517], [7.048, 2.956, 6.648], [3.326, 6.621, 6.935], [11.814, 3.696, 12.976], [11.064, 7.127, 4.88], [4.676, 9.861, 4.911], [10.866, 10.176, 0.181], [5.163, 11.956, 2.184]]}}, "run_times": ["a learned potential's quench at 0.5 K/ps in LAMMPS, 4 melts to a run, 4 runs (400 atoms): 5,782 to 7,495 s each on 4 vCPUs (AMD EPYC).", "a learned potential's quench of 6 small cells in LAMMPS (78 atoms): 263 s on 4 vCPUs (AMD EPYC).", "r²SCAN-D3 relaxation, 6 runs (78 to 81 atoms): 167 to 467 s each on 16 vCPUs (AMD EPYC, Intel Xeon).", "r²SCAN-D3 single point, 6 runs (78 to 81 atoms): 10 to 46 s each on 16 vCPUs (AMD EPYC, Intel Xeon).", "HSE06 single point, 6 runs (78 to 81 atoms): 29 to 73 s each on 16 vCPUs (AMD EPYC, Intel Xeon)."]}